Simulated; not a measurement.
{"material": "P6₂22 TaGe₂(10-10) on Amm2 BaTiO₃(010)", "family": "metals on semiconductors and insulators", "design": {"substrate": "BaTiO3 Amm2", "film": "TaGe2", "fit": 1}, "method": "One abrupt interface between two stoichiometric slabs in vacuum, at 0 K, with the film strained to the substrate. Indices are on the axes of each space group's standard setting. Each crystal was relaxed beforehand in r²SCAN+rVV10 in VASP. The learned potential PET-MAD ranked its faces and endings, and with D3 chose the arrangement, and but for magnetic metals and some other magnets set the film's thinning and inner displacements and each slab's far face, which DFT holds as they are. r²SCAN+rVV10 in our DFT code (PAW, 480 eV, dipole correction) relaxed up to 6 Å on each side of the interface, and the same atoms of each slab alone, for up to three pairs of endings. The values are those of the pair with the highest work of separation less the cost of its two cuts, which is the potential's less what the bare slabs gain in DFT. Band edges are those of the unstrained bulk crystals in HSE06, plus any spin–orbit shift from r²SCAN in VASP, lined up by the atoms' potentials in each slab's middle, and followed to the interface along any field there.", "check_against_measurements": {"summary": "The barriers were compared with published measurements on 249 pairs, whatever face was measured and with a pair's two barriers related by its measured gap, and were 0.45 eV off for electrons and 0.53 for holes (root mean square), with the largest misses on wide gaps. Their differences between two substrates under one metal beat predicting none, though for electrons only narrowly without the gaps of over 5 eV, but those between two metals on one substrate didn't: they were 0.44 eV off against 0.38, though 70% of those measured at 0.2 eV or more had the right sign. The works were compared with those of 62 pairs, mostly from liquid drops on ceramics or glass and then raised by 28% (the median by which the solid metals' calculated surface energies exceed their liquids' measured surface tensions), and were 0.76 J/m² too high on average, most of all on nitrides, SiC and diamond, and their differences were worse than predicting none (1.04 against 0.54 J/m²). The dipole is unchecked. Where two metals' barriers were calculated to differ by 0.65 eV or more, the measured difference was typically a third of that, so a ranking of metals is the calculation's, and may not hold in real contacts. The 25 electron barriers that were calculated at 0.6 eV or less, with 1.5 eV or more for holes, were 0.5 eV too low on average. About a fifth of the library was added after this comparison: most of its magnets, ordered alloys and semimetals, every crystal of over 24 atoms, and those with Pr, Nd or a noble gas. Eleven electron barriers with those metals, seven of them Cr's, were then 0.77 eV off, or 0.43 without Cr on BN, which was 2.2 eV too low. Three more were stopped unfinished.", "properties": {"electron barrier": {"bar": "missed, with an error in a change of substrate of 0.63 eV, against a bar of 0.40 and 1.31 for predicting no change", "least_change_taken_as_resolved": "0.65 eV"}, "hole barrier": {"bar": "missed, with an error in a change of substrate of 0.80 eV, against a bar of 0.40 and 1.71 for predicting no change", "least_change_taken_as_resolved": "0.8 eV"}}, "failed": {"a barrier's change between two metals on one substrate": "an error of 0.44 eV, against a bar of 0.40 and 0.38 for predicting no change", "work of separation": "an error in a change of 1.04 J/m², against a bar of 0.45 and 0.54 for predicting no change"}}, "known_limit": "Against measurements of liquid metals on crystals with a gap, this method's works of separation did worse than predicting no change. They are those of ideal, clean faces, and can be many times the measured ones, above all on diamond, SiC and nitrides.", "warnings": ["Nothing tests how far the two crystals would react in time, or whether this interface could be grown. Other faces, endings or oxygen contents can give very different values."], "caution": "Some of these results are doubtful; see the notes after them.", "substrate": {"formula": "BaTiO3", "space_group": "Amm2", "lattice_lengths_A": [3.972, 5.668, 5.683], "face": "(010)", "cells_in_the_ending": 1, "outer_planes_before_relaxing": "O, BaTiO at 1.4 Å, O₂ at 2.8 Å (the cut goes through a plane of O₂, and leaves it partly filled, with O)", "on_the_relaxed_bare_face": "each element's outermost atom lies at a depth of 0.0 Å for O, 1.1 Å for Ba and 1.2 Å for Ti", "hse06_gap_eV": 3.52, "r2scan_rvv10_gap_without_spin_orbit_coupling_eV": 2.44, "spin_orbit_coupling_included": true, "bare_ionisation_energy_eV": 6.99, "bare_electron_affinity_eV": 3.47}, "film": {"formula": "TaGe2", "space_group": "P6_222", "lattice_lengths_A": [4.948, 4.948, 6.731], "face": "(10-10)", "cells_in_the_ending": 1, "outer_planes_before_relaxing": "Ta, Ge₂ at 0.7 Å, Ge at 1.4 Å, Ta₂ at 2.1 Å", "on_the_relaxed_bare_face": "each element's outermost atom lies at a depth of 0.0 Å for Ta and 0.1 Å for Ge", "note": "The lattice lengths are the unstrained crystal's, and the bare levels the strained film's.", "bare_work_function_eV": 4.01}, "fit": "2 cells of TaGe₂(10-10) on 3 of BaTiO₃(010), with [0001] along [10-1], in 67.7 Å² and 159 atoms; the film is strained by +3.1% and −1.4% in the plane and −0.4% along its normal", "values": {"electron_barrier_eV": 0.16, "hole_barrier_eV": 3.36, "work_of_separation_J_per_m2": 1.91, "shortest_distance_across_A": 1.87, "interface_dipole_eV": 0.38}, "standard_errors": {"electron_barrier_eV": 0.2, "hole_barrier_eV": 0.2, "interface_dipole_eV": 0.2}, "definitions": {"electron_barrier_eV": "The substrate's conduction edge less the Fermi level.", "hole_barrier_eV": "The Fermi level less the substrate's valence edge.", "work_of_separation_J_per_m2": "The energy to part the interface into two relaxed slabs, with the film still strained.", "shortest_distance_across_A": "The shortest distance between an atom of the substrate and one of the film.", "interface_dipole_eV": "How far joining raises the film's levels against the substrate's, from where a common vacuum level puts them.", "standard_errors": "Rough allowances for tied endings, a field in a slab, charge in r²SCAN's bands or a semimetal's gap on the k-mesh. They aren't statistical, and leave out the method's own error."}, "search": ["the learned potential PET-MAD, with D3's dispersion, relaxed 32 placings of 2 pairs of endings, and has a work of separation of 2.05 J/m² for this one", "BaTiO₃ ends, before relaxing and in one cell of its face, in O, BaTiO at 1.4 Å, O₂ at 2.8 Å (the cut goes through a plane of O₂, and leaves it partly filled, with O)", "TaGe₂ ends, before relaxing and in one cell of its face, in Ta, Ge₂ at 0.7 Å, Ge at 1.4 Å, Ta₂ at 2.1 Å", "TaGe₂ is chiral, and the search may have laid it in either hand"], "other_endings": ["in the same DFT with TaGe₂ ending in Ge₂, Ge at 0.7 Å, Ta₂ at 1.4 Å, Ge at 2.2 Å, which ranks 0.88 J/m² behind: electron barrier 0.25 eV, hole barrier 3.27 eV, dipole +0.97 eV and work of separation 1.06 J/m², with a bare work function of 4.69 eV for TaGe₂ and Ge–O nearest across (its joined cell's furthest atom, of Ge, moved 0.32 Å; less sure, for charge in r²SCAN's own bands)"], "bonding": "shortest distance across 1.87 Å (Ta–O, the film's atom first); contacts within 1.17 times their covalent radii and 0.7 Å of both atoms' shortest: Ta–O 3.0 per nm² at 1.87–1.88 Å, Ge–O 1.5 per nm² at 1.89 Å, Ge–Ba 5.9 per nm² at 3.56–3.92 Å", "structure": {"cell_A": [[3.972, 5.683, 0.0], [-7.943, 5.683, 0.0], [0.0, 0.0, 46.08]], "symbols": "O Ba Ti O O O Ba Ti O O O Ba Ti O O O Ba Ti O O O Ba Ti O O O Ba Ti O O O Ba Ti O O O Ba Ti O O O Ba Ti O O O Ba Ti O O O Ba Ti O O O Ba Ti O O O Ba Ti O O O Ba Ti O O O Ba Ti O O O Ba Ti O O O Ba Ti O O O Ba Ti O O O Ba Ti O O O Ba Ti O O O Ba Ti O O Ge Ge Ge Ta Ta Ge Ge Ge Ta Ge Ge Ge Ta Ta Ge Ge Ge Ta Ge Ge Ge Ta Ta Ge Ge Ge Ta Ge Ge Ge Ta Ta Ge Ge Ge Ta Ge Ge Ge Ta Ta Ge Ge Ge Ta Ge Ge Ge Ta Ta Ge Ge Ge Ta", "substrate_atoms": 105, "positions_from_the_learned_potential_A": [[-1.99, 7.1, 6.62], [-3.97, 5.69, 7.68], [-1.98, 8.31, 7.86], [-3.98, 8.7, 7.78], [-1.99, 7.2, 9.28], [-5.96, 4.43, 9.16], [-3.97, 8.54, 10.66], [-5.95, 5.6, 10.61], [-3.97, 5.75, 10.61], [-5.96, 4.35, 12.03], [-1.99, 7.2, 12.07], [-3.97, 5.69, 13.47], [-1.99, 8.47, 13.47], [-3.97, 8.6, 13.47], [-1.99, 7.2, 14.86], [-5.96, 4.35, 14.91], [-3.97, 8.53, 16.3], [-5.96, 5.62, 16.3], [-3.97, 5.76, 16.3], [-5.96, 4.35, 17.69], [-1.99, 7.2, 17.74], [-3.97, 5.69, 19.14], [-1.99, 8.47, 19.14], [-3.97, 8.6, 19.14], [-1.98, 7.19, 20.6], [-5.95, 4.37, 20.59], [-3.99, 8.57, 21.95], [-6.0, 5.7, 21.9], [-3.94, 5.78, 22.04], [-5.91, 4.32, 23.33], [-1.94, 7.16, 23.55], [-3.94, 5.81, 25.0], [-2.04, 8.71, 24.61], [-3.9, 8.65, 24.76], [-5.91, 4.45, 26.0], [-5.96, 7.1, 6.62], [0.0, 0.01, 7.68], [-5.95, 8.31, 7.86], [-0.0, 3.01, 7.78], [-5.96, 7.2, 9.28], [1.98, 4.43, 9.16], [0.0, 2.85, 10.66], [1.99, 5.6, 10.61], [-0.0, 0.06, 10.61], [1.99, 4.35, 12.03], [-5.96, 7.2, 12.07], [0.0, 0.01, 13.47], [-5.96, 8.47, 13.47], [0.0, 2.92, 13.47], [-5.96, 7.2, 14.86], [1.99, 4.35, 14.91], [0.0, 2.85, 16.3], [1.99, 5.62, 16.3], [0.0, 0.08, 16.3], [1.99, 4.35, 17.69], [-5.96, 7.2, 17.74], [0.0, 0.01, 19.14], [-5.96, 8.47, 19.14], [0.0, 2.92, 19.14], [-5.95, 7.17, 20.58], [2.0, 4.33, 20.65], [-0.01, 2.9, 21.94], [1.94, 5.66, 21.98], [0.05, 0.08, 22.03], [2.01, 4.43, 23.53], [-5.94, 7.17, 23.45], [0.01, 0.09, 24.9], [1.92, 2.78, 24.74], [0.03, 2.98, 24.78], [-5.86, 7.39, 26.23], [1.98, 7.1, 6.62], [0.0, 5.69, 7.68], [-1.98, 2.63, 7.86], [-3.98, 3.01, 7.78], [-1.99, 1.51, 9.28], [-1.99, 4.43, 9.16], [-3.97, 2.85, 10.66], [-1.98, 5.6, 10.61], [-0.0, 5.75, 10.61], [-1.99, 4.35, 12.03], [-1.99, 1.51, 12.07], [0.0, 5.69, 13.47], [-1.99, 2.78, 13.47], [-3.97, 2.92, 13.47], [-1.99, 1.51, 14.86], [-1.99, 4.35, 14.91], [-3.97, 2.85, 16.3], [-1.99, 5.62, 16.3], [-0.0, 5.76, 16.3], [-1.99, 4.35, 17.69], [-1.99, 1.51, 17.74], [0.0, 5.69, 19.14], [-1.99, 2.78, 19.14], [-3.97, 2.92, 19.14], [-1.98, 1.49, 20.55], [-1.98, 4.36, 20.66], [-3.98, 2.88, 21.92], [-2.04, 5.7, 21.99], [0.04, 5.75, 22.04], [-1.98, 4.4, 23.5], [-1.98, 1.57, 23.33], [-0.02, 5.73, 24.88], [-2.05, 2.84, 24.62], [-3.91, 2.95, 24.82], [2.0, 7.09, 25.96], [-2.21, 7.31, 39.46], [-5.94, 7.0, 39.45], [-2.09, 9.99, 38.84], [-4.34, 8.81, 38.06], [-3.82, 5.51, 38.07], [-0.11, 8.58, 37.53], [-5.77, 6.93, 36.7], [-2.39, 7.39, 36.7], [-2.1, 10.0, 35.95], [-4.44, 8.83, 35.3], [-3.72, 5.49, 35.3], [-0.11, 8.58, 34.65], [-2.44, 7.4, 33.86], [-5.73, 6.92, 33.86], [-2.1, 10.0, 33.12], [-3.75, 5.53, 32.41], [-4.4, 8.79, 32.43], [-0.11, 8.59, 31.75], [-2.43, 7.4, 30.97], [-5.73, 6.91, 31.02], [-2.1, 10.01, 30.52], [-4.39, 8.82, 29.65], [-3.79, 5.52, 29.56], [-0.12, 8.56, 28.78], [-5.74, 7.01, 28.11], [-2.58, 7.39, 27.96], [-2.1, 9.98, 27.85], [1.76, 4.47, 39.46], [-1.97, 4.16, 39.45], [1.88, 7.15, 38.84], [-0.37, 5.96, 38.06], [0.15, 2.67, 38.07], [3.86, 5.74, 37.53], [-1.8, 4.09, 36.7], [1.58, 4.54, 36.7], [1.87, 7.16, 35.95], [-0.47, 5.99, 35.3], [0.25, 2.65, 35.3], [3.86, 5.74, 34.65], [1.54, 4.55, 33.86], [-1.76, 4.08, 33.86], [1.87, 7.16, 33.12], [0.2, 2.7, 32.41], [-0.44, 5.94, 32.41], [3.85, 5.74, 31.76], [1.54, 4.57, 30.97], [-1.78, 4.08, 30.95], [1.88, 7.16, 30.52], [-0.42, 5.98, 29.61], [0.2, 2.67, 29.61], [3.81, 5.7, 28.74], [-1.52, 4.14, 27.9], [1.33, 4.54, 27.98], [-2.07, 1.5, 27.83]], "relaxed_positions_A": [[-1.99, 7.1, 6.62], [-3.97, 5.69, 7.68], [-1.98, 8.31, 7.86], [-3.98, 8.7, 7.78], [-1.99, 7.2, 9.28], [-5.96, 4.43, 9.16], [-3.97, 8.54, 10.66], [-5.95, 5.6, 10.61], [-3.97, 5.75, 10.61], [-5.96, 4.35, 12.03], [-1.99, 7.2, 12.07], [-3.97, 5.69, 13.47], [-1.99, 8.47, 13.47], [-3.97, 8.6, 13.47], [-1.99, 7.2, 14.86], [-5.96, 4.35, 14.91], [-3.97, 8.53, 16.3], [-5.96, 5.62, 16.3], [-3.97, 5.76, 16.3], [-5.96, 4.35, 17.69], [-1.99, 7.2, 17.74], [-3.97, 5.69, 19.14], [-1.99, 8.47, 19.14], [-3.97, 8.6, 19.14], [-1.99, 7.18, 20.6], [-5.96, 4.36, 20.58], [-3.99, 8.57, 21.95], [-5.96, 5.7, 21.89], [-3.97, 5.77, 22.02], [-5.93, 4.31, 23.33], [-1.96, 7.15, 23.54], [-3.96, 5.8, 24.93], [-2.04, 8.7, 24.63], [-3.92, 8.64, 24.76], [-5.93, 4.45, 25.99], [-5.96, 7.1, 6.62], [0.0, 0.01, 7.68], [-5.95, 8.31, 7.86], [-0.0, 3.01, 7.78], [-5.96, 7.2, 9.28], [1.98, 4.43, 9.16], [0.0, 2.85, 10.66], [1.99, 5.6, 10.61], [-0.0, 0.06, 10.61], [1.99, 4.35, 12.03], [-5.96, 7.2, 12.07], [0.0, 0.01, 13.47], [-5.96, 8.47, 13.47], [0.0, 2.92, 13.47], [-5.96, 7.2, 14.86], [1.99, 4.35, 14.91], [0.0, 2.85, 16.3], [1.99, 5.62, 16.3], [0.0, 0.08, 16.3], [1.99, 4.35, 17.69], [-5.96, 7.2, 17.74], [0.0, 0.01, 19.14], [-5.96, 8.47, 19.14], [0.0, 2.92, 19.14], [-5.96, 7.17, 20.57], [1.99, 4.33, 20.64], [-0.0, 2.89, 21.94], [1.98, 5.68, 21.96], [0.01, 0.07, 22.02], [1.99, 4.41, 23.55], [-5.96, 7.17, 23.45], [0.0, 0.08, 24.86], [1.92, 2.78, 24.74], [0.02, 2.95, 24.78], [-5.84, 7.37, 26.24], [1.98, 7.1, 6.62], [0.0, 5.69, 7.68], [-1.98, 2.63, 7.86], [-3.98, 3.01, 7.78], [-1.99, 1.51, 9.28], [-1.99, 4.43, 9.16], [-3.97, 2.85, 10.66], [-1.98, 5.6, 10.61], [-0.0, 5.75, 10.61], [-1.99, 4.35, 12.03], [-1.99, 1.51, 12.07], [0.0, 5.69, 13.47], [-1.99, 2.78, 13.47], [-3.97, 2.92, 13.47], [-1.99, 1.51, 14.86], [-1.99, 4.35, 14.91], [-3.97, 2.85, 16.3], [-1.99, 5.62, 16.3], [0.0, 5.76, 16.3], [-1.99, 4.35, 17.69], [-1.99, 1.51, 17.74], [0.0, 5.69, 19.14], [-1.99, 2.78, 19.14], [-3.97, 2.92, 19.14], [-1.99, 1.47, 20.54], [-1.99, 4.35, 20.65], [-3.98, 2.88, 21.92], [-1.99, 5.7, 21.97], [0.0, 5.74, 22.03], [-2.0, 4.38, 23.51], [-1.99, 1.56, 23.31], [-0.04, 5.71, 24.88], [-2.06, 2.82, 24.62], [-3.94, 2.92, 24.81], [1.99, 7.06, 25.93], [-2.16, 7.31, 39.48], [-5.89, 7.0, 39.47], [-2.04, 9.99, 38.86], [-4.29, 8.8, 38.08], [-3.77, 5.5, 38.09], [-0.06, 8.57, 37.54], [-5.72, 6.93, 36.71], [-2.34, 7.38, 36.71], [-2.05, 10.0, 35.97], [-4.39, 8.83, 35.31], [-3.67, 5.48, 35.32], [-0.06, 8.58, 34.67], [-2.38, 7.39, 33.88], [-5.68, 6.92, 33.88], [-2.05, 10.0, 33.14], [-3.7, 5.54, 32.41], [-4.37, 8.8, 32.44], [-0.06, 8.58, 31.79], [-2.39, 7.42, 30.97], [-5.68, 6.9, 31.02], [-2.05, 10.01, 30.52], [-4.35, 8.81, 29.65], [-3.74, 5.52, 29.54], [-0.03, 8.58, 28.84], [-5.66, 6.98, 28.08], [-2.64, 7.36, 27.95], [-2.08, 9.87, 27.84], [1.81, 4.46, 39.48], [-1.91, 4.15, 39.47], [1.93, 7.15, 38.86], [-0.32, 5.96, 38.08], [0.2, 2.66, 38.09], [3.91, 5.73, 37.54], [-1.75, 4.09, 36.71], [1.63, 4.54, 36.71], [1.92, 7.16, 35.97], [-0.41, 5.98, 35.31], [0.3, 2.64, 35.32], [3.91, 5.73, 34.67], [1.59, 4.55, 33.88], [-1.71, 4.08, 33.88], [1.92, 7.15, 33.14], [0.26, 2.7, 32.42], [-0.4, 5.95, 32.43], [3.9, 5.73, 31.78], [1.57, 4.58, 30.96], [-1.72, 4.07, 30.95], [1.93, 7.16, 30.52], [-0.39, 5.98, 29.6], [0.25, 2.65, 29.58], [3.88, 5.7, 28.78], [-1.54, 4.1, 27.93], [1.33, 4.56, 27.96], [-2.04, 1.49, 27.81]], "largest_force_eV_per_A": 0.046}, "notes_on_the_results": {"warnings": ["BaTiO₃'s bare levels, and so the dipole, are those of its partly filled plane, and may be far from a real surface's. So may the line-up, where the crystals hardly bond.", "The Fermi level has reached r²SCAN's own conduction band, whose carriers hold it back, so the barriers are less sure. The edges are read just behind the relaxed atoms.", "The joined cell has rearranged, moving an atom of O in BaTiO₃ by 2.9 Å, and another search could end elsewhere."]}, "run_times": ["structure search with the learned potential PET-MAD and D3 (159 atoms): 499 s on 16 vCPUs (AMD EPYC).", "r²SCAN+rVV10 potentials and edges of a bulk crystal in our DFT code (5 atoms): 17 s on 16 vCPUs (Intel Xeon).", "HSE06 band edges of a bulk crystal in our DFT code (5 atoms): 19 s on 16 vCPUs (Intel Xeon).", "r²SCAN+rVV10 relaxation of a slab in our DFT code, 5 runs (54 to 159 atoms): 90 to 475 s each on 16 vCPUs (AMD EPYC, Intel Xeon).", "r²SCAN+rVV10 single point of a slab in our DFT code, 2 runs (159 atoms): 256 to 286 s each on 60 vCPUs (Intel Xeon).", "r²SCAN+rVV10 single point of a slab in our DFT code, 3 runs (54 to 105 atoms): 84 to 311 s each on 16 vCPUs (Intel Xeon)."]}